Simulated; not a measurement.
{"property": "nucleation of a metal on a surface: a small cluster, flat against heaped", "metal": "Re", "atoms": 2, "substrate": "α-cristobalite SiO₂(101) with 4.9 single silanols per nm²", "series": ["Re clusters on α-cristobalite SiO₂(101) with 4.9 single silanols per nm², by the number of atoms", "Clusters of 2 atoms on α-cristobalite SiO₂(101) with 4.9 single silanols per nm², by the metal", "Clusters of 2 Re atoms, by the substrate"], "slab": "The slab was cut from the bulk crystal, with two sheets of tetrahedra. Its lowest layers are held at the bulk's places, and their cut bonds are capped with H. Its top was annealed with the learned potential PET-MAD-S 1.6, and r²SCAN+rVV10 then chose among several forms. Its cell has 112 atoms.", "method": "Plane-wave PAW DFT, with a dipole correction, a 2×2 k-mesh and 0.03 eV of Gaussian smearing, from which the energies are extrapolated to none. r²SCAN+rVV10 (cutoff 570 eV) chose the structures. PBEsol (510 eV) and rev-vdW-DF2 (510 eV) relaxed those again wherever they give a value, with no wider search. All are on r²SCAN+rVV10's lattice. HSE06+D3(BJ) (510 eV) gives single points on r²SCAN+rVV10's structures. In the DFT code each final energy had a search for lower electronic states with collinear spins, which doesn't try every magnetic order. There is no spin–orbit, zero-point or thermal term, and no vibrations were calculated. The free atom is in each method's lowest state, which needn't be the real atom's.", "search": "The learned potentials PET-MAD-S v1.6.0 and PET-OMat-S v1.0.0 (with D3) and a third one relaxed 350 random, grown and altered starts, and any that split or came within 4.3 Å of its periodic image was dropped. r²SCAN+rVV10 at 450 eV on a 1×1 k-mesh shifted off Γ began to relax 20 of their low structures, and went on with 9, of which 4 had the full settings. A potential also chose some of the relaxations' steps, but every structure here ends on DFT's own forces (at most 0.06 eV/Å, or 0.08 in the other relaxed methods).", "definitions": "A cluster is heaped if an atom sits on top of others, or stands over 1.2 Å above one and clearly further from the slab, so an upright one counts. Any other is called flat, and can be tilted, puckered or even three-dimensional. Either may be a saddle. One under which a bond of the slab has parted counts apart, as reacted. Reactions, alloying and defects weren't searched for. But for their difference, the energies are of the lower of flat and heaped, and a positive binding is a gain.", "known_errors": "This method missed our own marks against measurements. In r²SCAN+rVV10, dimers' binding on metals had a median error of 47% (0.09 eV; always guessing the measured median gives 34%), too strong in 6 of 14, with the right sign in 10 of 11 changes over 0.1 eV. Lone atoms' binding, nearly all on metals, had a median error of 26% (0.53 eV; always guessing the measured median gives 15%), too strong in 21 of 26, with the right sign in 48 of 62 changes over 0.1 eV. Whether the flat cluster of six is the lower gave the observed wetting in 50 of 59 pairs, and wrongly said 'wets' in 9 and 'does not wet' in 0, while guessing that metals alone are wetted gets 50. No nitride, silica or passivated face was among these. A search of twice the effort from another seed, on 25 random pairs of this sort, ended over 0.1 eV lower for 8 of 129 structures and as much higher for 1 (by at most 1.2 eV, or 11% of that one's binding against free atoms). It found 6 forms that the first hadn't, and missed 3. With a denser mesh (and a metal one layer thicker) or a wider sheet, the binding per atom of 12 clusters of four against free atoms moved by at most 0.09 eV (2%). Heaped less flat moved by at most 0.11 eV (10% of its mean size), but for one case whose new search missed the lowest heap, by 2.0 eV.", "doubts": ["Some of these results are doubtful; see the notes after them."], "energies_eV": {"heaped less flat, for the whole cluster (positive if flat is lower)": {"r²SCAN+rVV10": -0.22, "PBEsol": -0.59, "rev-vdW-DF2": -0.29, "HSE06+D3(BJ)": -0.18}, "binding per atom, against lone adatoms": {"r²SCAN+rVV10": 1.8, "PBEsol": 2.7, "rev-vdW-DF2": 2.35, "HSE06+D3(BJ)": 1.34}, "binding of the last atom, against a lone adatom": {"r²SCAN+rVV10": 3.6, "PBEsol": 5.39, "rev-vdW-DF2": 4.69, "HSE06+D3(BJ)": 2.67}, "energy per atom over the bulk metal": {"r²SCAN+rVV10": 5.73, "PBEsol": 5.74, "rev-vdW-DF2": 5.47}, "binding per atom, against free atoms": {"r²SCAN+rVV10": 2.23, "PBEsol": 3.05, "rev-vdW-DF2": 2.61, "HSE06+D3(BJ)": 1.77}}, "agreement_on_the_sign": {"heaped less flat, for the whole cluster (positive if flat is lower)": "all 4 methods agree", "binding per atom, against lone adatoms": "all 4 methods agree"}, "reacted_over_the_lowest_intact_in_r²SCAN+rVV10_eV": -1.05, "structures_in_r²SCAN+rVV10": {"surface_cell_ang": [[12.86, 0.0], [-2.05, 12.69]], "flat": {"shape": "a line", "raised_atoms": 0, "distances_between_neighbours_ang": [2.11], "each_atom's_nearest_in_the_slab_ang": ["O 2.24, H 2.55", "H 2.59, O 2.95"], "heights_over_the_clean_slab's_highest_atom_but_H_ang": [1.25, 1.26], "largest_move_of_a_slab_atom_but_H_ang": 0.38, "bader_charge_e": 0.14, "atoms'_Hirshfeld_moments_muB": [1.8, -1.9], "moment_of_the_cell_muB": 0.0, "highest_filled_and_lowest_empty_level_on_the_mesh_from_the_vacuum_eV": [-4.24, -2.98], "binding_within_the_cluster_lifted_off_and_frozen_eV": 3.13, "binding_of_that_frozen_cluster_to_the_slab_eV": 1.12, "distance_to_its_periodic_image_ang": 10.8, "atoms_from_its_middle_ang": ["Re 1.01 0.28 0.00", "Re -1.01 -0.28 0.00"], "nearest_slab_atoms_ang": ["O 2.52 -0.45 -1.49", "H 1.51 2.60 -0.94", "H -1.29 2.15 -0.84", "H 3.47 -0.32 -1.28", "O -1.89 -1.44 -2.57"]}, "heaped": {"shape": "a line", "raised_atoms": 1, "distances_between_neighbours_ang": [2.07], "each_atom's_nearest_in_the_slab_ang": ["H 2.35", "O 2.14, O 2.17"], "heights_over_the_clean_slab's_highest_atom_but_H_ang": [1.72, 0.52], "largest_move_of_a_slab_atom_but_H_ang": 0.41, "bader_charge_e": 0.12, "atoms'_Hirshfeld_moments_muB": [1.6, 0.3], "moment_of_the_cell_muB": 2.0, "highest_filled_and_lowest_empty_level_on_the_mesh_from_the_vacuum_eV": [-3.55, -2.25], "binding_within_the_cluster_lifted_off_and_frozen_eV": 3.18, "binding_of_that_frozen_cluster_to_the_slab_eV": 1.28, "distance_to_its_periodic_image_ang": 11.3, "atoms_from_its_middle_ang": ["Re -0.82 -0.18 0.60", "Re 0.82 0.18 -0.60"], "nearest_slab_atoms_ang": ["O 1.76 -1.61 -1.32", "O 1.33 2.25 -1.02", "H -1.74 1.46 -0.80", "H 1.87 2.65 -0.32", "H 2.69 -1.74 -1.06", "Si 1.30 -2.05 -2.87", "O -2.29 1.94 -1.50", "Si 1.41 2.90 -2.55"]}, "reacted": {"shape": "a line", "distances_between_neighbours_ang": [2.15], "each_atom's_nearest_in_the_slab_ang": ["O 2.86, O 2.89, Si 2.94, Si 3.20, H 3.23", "O 1.98"], "heights_over_the_clean_slab's_highest_atom_but_H_ang": [0.6, 0.37], "slab_bonds_parted": {"O–Si": 1}, "largest_move_of_a_slab_atom_but_H_ang": 2.44, "bader_charge_e": 0.67, "atoms'_Hirshfeld_moments_muB": [2.5, -0.6], "moment_of_the_cell_muB": 2.0, "highest_filled_and_lowest_empty_level_on_the_mesh_from_the_vacuum_eV": [-4.57, -3.21], "distance_to_its_periodic_image_ang": 11.2, "atoms_from_its_middle_ang": ["Re -0.87 -0.62 0.11", "Re 0.87 0.62 -0.11"], "nearest_slab_atoms_ang": ["O 2.41 1.14 1.01", "Si 0.94 -0.57 -2.21", "O 1.04 3.12 -0.53", "H 2.48 0.79 1.91", "H 1.69 3.33 0.15", "O -2.96 -1.16 -1.76", "O -0.55 -1.13 -2.71", "H 3.90 0.53 0.16", "Si -2.01 -0.45 -2.88", "H -1.89 2.43 -0.28", "O -1.90 1.13 -2.60"]}}, "states_in_HSE06+D3(BJ)": {"flat": {"moment_of_the_cell_muB": 0.0, "highest_filled_and_lowest_empty_level_on_the_mesh_from_the_vacuum_eV": [-4.31, -2.54]}, "heaped": {"moment_of_the_cell_muB": 2.0, "highest_filled_and_lowest_empty_level_on_the_mesh_from_the_vacuum_eV": [-3.92, -1.94]}, "clean slab": {"band_edges_from_the_vacuum_on_a_2x2_mesh_through_Gamma_eV": [-9.17, -1.4]}, "D3's_part_of_heaped_less_flat_which_can_jump_with_coordination_eV": -0.04}, "lone_adatom": {"binding_against_the_free_atom_eV": {"r²SCAN+rVV10": 0.43, "PBEsol": 0.35, "rev-vdW-DF2": 0.26, "HSE06+D3(BJ)": 0.44}, "in_r²SCAN+rVV10": {"each_atom's_nearest_in_the_slab_ang": ["O 2.49, H 2.60, H 2.61"], "heights_over_the_clean_slab's_highest_atom_but_H_ang": [1.24], "largest_move_of_a_slab_atom_but_H_ang": 0.41, "bader_charge_e": 0.15, "atoms'_Hirshfeld_moments_muB": [4.9], "moment_of_the_cell_muB": 5.0, "highest_filled_and_lowest_empty_level_on_the_mesh_from_the_vacuum_eV": [-4.85, -2.84]}}, "free_atom's_unpaired_electrons": {"r²SCAN+rVV10": 5.0, "PBEsol": 5.0, "rev-vdW-DF2": 5.0, "HSE06+D3(BJ)": 5.0}, "bulk_metal_cohesive_energy_eV": {"r²SCAN+rVV10": 7.96, "PBEsol": 8.79, "rev-vdW-DF2": 8.08}, "clean_slab_in_r²SCAN+rVV10": {"band_edges_from_the_vacuum_on_a_2x2_mesh_through_Gamma_eV": [-8.31, -1.59]}, "notes_on_the_results": {"doubts": ["With 1 and 2 Re a reacted structure lies lower in r²SCAN+rVV10, so the intact ones that the energies use are only metastable."]}, "run_times": ["relaxations with a learned potential, and not DFT, 6 runs (113 to 114 atoms): 1 to 18 s each on one shared H100.", "search for a cluster's structures on the learned potential PET-MAD-S v1.6.0, 2 runs (113 to 114 atoms): 565 to 614 s each on 8 vCPUs (AMD EPYC, Intel Xeon).", "search for a cluster's structures on the learned potential PET-OMat-S v1.0.0, 2 runs (113 to 114 atoms): 763 to 1,084 s each on 8 vCPUs (AMD EPYC, Intel Xeon).", "r²SCAN+rVV10 points of a first look at a cluster, in the DFT code, 14 runs (113 to 114 atoms): 214 to 1,171 s each on 8 vCPUs (AMD EPYC, AMD EPYC 9755, Intel Xeon).", "r²SCAN+rVV10 points of a first look at a cluster (first steps chosen on PET-MAD-S v1.6.0, corrected to them), in the DFT code, 7 runs (113 to 114 atoms): 233 to 552 s each on 8 vCPUs (AMD EPYC, AMD EPYC 9755, Intel Xeon).", "r²SCAN+rVV10 points of a first look at a cluster (first steps chosen on PET-OMat-S v1.0.0, corrected to them), in the DFT code, 10 runs (113 to 114 atoms): 251 to 833 s each on 8 vCPUs (AMD EPYC, AMD EPYC 9755, Intel Xeon).", "r²SCAN+rVV10 points that relax a cluster, in the DFT code, 12 runs (113 to 114 atoms): 239 to 1,381 s each on 8 vCPUs (AMD EPYC, AMD EPYC 9755, Intel Xeon).", "r²SCAN+rVV10 points that relax a cluster (first steps chosen on PET-MAD-S v1.6.0, corrected to them), in the DFT code, 2 runs (113 to 114 atoms): 271 to 2,484 s each on 8 vCPUs (AMD EPYC 9755, Intel Xeon).", "r²SCAN+rVV10 points that relax a cluster, with the search for lower states, in the DFT code, 6 runs (113 to 114 atoms): 249 to 1,282 s each on 16 vCPUs (AMD EPYC, Intel Xeon).", "PBEsol points that relax a cluster, with the search for lower states, in the DFT code, 3 runs (113 to 114 atoms): 264 to 713 s each on 16 vCPUs (AMD EPYC, AMD EPYC 9755).", "rev-vdW-DF2 points that relax a cluster, with the search for lower states, in the DFT code, 3 runs (113 to 114 atoms): 267 to 951 s each on 16 vCPUs (AMD EPYC, Intel Xeon, Intel Xeon 6975P-C).", "HSE06+D3(BJ) single point of a cluster on its slab, with the search for lower states, in the DFT code, 3 runs (113 to 114 atoms): 1,430 to 3,421 s each on 32 vCPUs (AMD EPYC, AMD EPYC 9755, Intel Xeon).", "r²SCAN+rVV10 single points of a cluster lifted off its slab, with the search for lower states, in the DFT code, 2 runs (2 atoms): 284 to 351 s each on 8 vCPUs (AMD EPYC, Intel Xeon).", "r²SCAN+rVV10 relaxation of a clean slab (112 atoms): 195 s on 16 vCPUs (AMD EPYC).", "test of whether clusters break a slab's bonds, on the learned potential PET-MAD-S v1.6.0 (116 atoms): 610 s on 4 vCPUs (AMD EPYC).", "test of whether clusters break a slab's bonds, on the learned potential PET-OMat-S v1.0.0 (116 atoms): 475 s on 4 vCPUs (AMD EPYC).", "drawing of a cluster's random starts, 14 runs (113 to 118 atoms): 3 to 5 s each on 4 vCPUs (AMD EPYC, Intel Xeon).", "r²SCAN+rVV10 points that relax a cluster, with the search for lower states (first steps chosen on PET-MAD-S v1.6.0, corrected to them), in the DFT code (113 atoms): 850 s on 16 vCPUs (Intel Xeon).", "PBEsol relaxation of a clean slab, 2 runs (112 atoms): 44 to 84 s each on 16 vCPUs (AMD EPYC).", "rev-vdW-DF2 relaxation of a clean slab, 2 runs (112 atoms): 49 to 113 s each on 16 vCPUs (AMD EPYC).", "r²SCAN+rVV10 single point of a clean slab, with the search for lower states, in the DFT code (112 atoms): 94 s on 16 vCPUs (AMD EPYC).", "r²SCAN+rVV10 states of a free atom in the DFT code (1 atoms): 43 s on 8 vCPUs (AMD EPYC).", "r²SCAN+rVV10 relaxation of a bulk metal in the DFT code (2 atoms): 18 s on 8 vCPUs (AMD EPYC).", "r²SCAN+rVV10 single point of a clean slab, for its band edges, in the DFT code (112 atoms): 8 s on one H200.", "PBEsol single point of a clean slab, with the search for lower states, in the DFT code (112 atoms): 57 s on 16 vCPUs (AMD EPYC).", "PBEsol states of a free atom in the DFT code (1 atoms): 14 s on 8 vCPUs (AMD EPYC).", "PBEsol relaxation of a bulk metal in the DFT code (2 atoms): 11 s on 8 vCPUs (AMD EPYC).", "rev-vdW-DF2 single point of a clean slab, with the search for lower states, in the DFT code (112 atoms): 94 s on 16 vCPUs (AMD EPYC).", "rev-vdW-DF2 states of a free atom in the DFT code (1 atoms): 25 s on 8 vCPUs (AMD EPYC).", "rev-vdW-DF2 relaxation of a bulk metal in the DFT code (2 atoms): 15 s on 8 vCPUs (AMD EPYC).", "HSE06+D3(BJ) single point of a clean slab, with the search for lower states, in the DFT code (112 atoms): 38 s on one H200.", "HSE06+D3(BJ) states of a free atom in the DFT code (1 atoms): 29 s on 8 vCPUs (AMD EPYC).", "HSE06+D3(BJ) single point of a clean slab, for its band edges, in the DFT code (112 atoms): 12 s on one H200."]}